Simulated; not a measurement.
{"title": "Electromigration barriers: the Al adatom on AuAl(100)", "crystal": {"formula": "AuAl", "structure": "space group P2_1/m", "space group": "P2_1/m (11)"}, "face": "A bare cut whose top atoms have shifted to the lowest form that was found within its own cell, 0.09 J/m² under the relaxed ideal cut in r²SCAN. The learned potentials PET-MAD and PET-OMat proposed such forms, and DFT relaxed their lowest few. Such a form can have a whole layer shifted, or two atoms exchanged. There was no search for a wider reconstruction or for segregation. It has Au outermost. The face was chosen before that search, among relaxed ideal cuts. Of this plane's 8 cuts this was the lowest in r²SCAN, at the exact composition. Those cuts are all between whole layers. A face with only part of its top layer wasn't among them, and can be lower.", "method": "Plane-wave PAW DFT, in a periodic supercell at 0 K, from structures that a learned potential proposed.", "no_result": "The clean face's cell of 78 atoms has an unstable vibration in r²SCAN, of 1.2i THz, so at 0 K it would distort, and its defects' energies aren't given. That is with 0.25 eV of smearing and k-points up to 0.26 Å⁻¹ apart. A slight instability can be an error of those or of the functional, and warmth can steady a real one. We chose this cut among ideal ones. ", "run_times": ["r²SCAN relaxation of the crystal, and its stresses in each functional, in the DFT code (8 atoms): 270 s on 16 vCPUs (AMD EPYC).", "r²SCAN relaxation of the clean face in the DFT code (13 atoms): 7 s on 16 vCPUs (AMD EPYC).", "r²SCAN relaxation (78 atoms): 13 s on one H100.", "r²SCAN single point, with a search for lower electronic states, in the DFT code (78 atoms): 31 s on one H100.", "PBEsol single point, with a search for lower electronic states, in the DFT code (78 atoms): 142 s on 16 vCPUs (AMD EPYC).", "RPBE single point, with a search for lower electronic states, in the DFT code (78 atoms): 121 s on 16 vCPUs (AMD EPYC).", "r²SCAN vibrations in the DFT code (78 atoms): 850 s on 16 vCPUs (AMD EPYC)."]}